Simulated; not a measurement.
{"formula": "Zr2O3", "space_group": "Pnma", "property": "orbital make-up of the electronic states", "method": {"name": "r²SCAN, with Löwdin's projections of the states", "program": "our DFT code", "known_error": "In our tests on 61 crystals, our DFT code and VASP agreed within 0.05 eV on a centre and 1 point on a share nine times in ten, but another choice of orbitals often changes a share by 10 to 60% of itself, and typically moves a centre by 0.1 eV, or by 0.3 for an early metal's d and 0.7 for a metal's p."}, "notes": ["Our DFT code projects the states on free atoms' orbitals, made orthogonal by Löwdin's method, and our own script averages over energy, so counts and shares are approximate.", "A shell's centre is the mean energy of the middle 80% of its filled states, over all its element's atoms, and its marks are the means around their 10% and 90% points. Its count includes its share of the bonds, so a formally empty shell has one too.", "What a shell has below the lowest energy that is counted, as in the 2s bands of N, O and F, is left out, so its count can be short.", "Energies are from the valence-band top, and states are counted down to −12 eV. A shell may have gaps between its marks, so its centre is a mean and needn't be a level. Weight in a distant band can pull a mark far out, and the centre too.", "The shares of the highest filled and the lowest empty state are means over any states that are degenerate with them. Those within 0.3 eV can differ, since a flatter band nearby can outweigh that state.", "The rest of the states lies in shells that aren't named, such as most elements' outer s, or in no orbital, as between the atoms. Most metals' empty p shells aren't projected on, so their neighbours' counts and shares take in part of that weight."], "caution": "The crystal's structure or ground state is in some doubt; see the notes after the results.", "values": {"filled_shells": {"Zr 4d": {"electrons_per_atom": 2.2, "centre_eV": -4.65, "lower_mark_eV": -8.1, "upper_mark_eV": -0.5}, "O 2p": {"electrons_per_atom": 4.9, "centre_eV": -6.27, "lower_mark_eV": -8.0, "upper_mark_eV": -4.8}}, "shares_within_0.3_eV_of_the_valence_band_top_percent": {"Zr 4d": 85, "O 2p": 10, "the rest": 6}, "shares_within_0.3_eV_of_the_conduction_band_bottom_percent": {"Zr 4d": 84, "O 2p": 11, "the rest": 5}, "shares_of_the_highest_filled_state_percent": {"Zr 4d": 83, "O 2p": 12, "the rest": 6}, "shares_of_the_lowest_empty_state_percent": {"Zr 4d": 89, "O 2p": 6, "the rest": 5}}, "structure": {"cell": {"a": 8.327, "b": 3.063, "c": 8.753}, "sites": [["Zr", "4c", 0.0284, 0.25, 0.1834], ["Zr", "4c", 0.195, 0.25, 0.521], ["O", "4c", 0.1265, 0.25, 0.9481], ["O", "4c", 0.296, 0.25, 0.192], ["O", "4c", 0.4412, 0.25, 0.8795]], "relaxed_in": "r²SCAN", "starting_structure": "a guess, made by putting other elements into another crystal's structure, and relaxing or resizing it with learned potentials"}, "ground_state": {"method": "r²SCAN", "program": "our DFT code", "energy_above_hull_meV_per_atom": 49, "magnetic_order": "none"}, "notes_on_the_results": {"notes": ["The remaining notes are on the crystal's structure and ground state.", "In r²SCAN, a gap as narrow as this crystal's is often half the real one, or less."]}, "run_times": {"this_property": ["Our DFT code, r²SCAN single point with density of states (20 atoms, 160 k-points, 882-point k-mesh for the density of states): 41 s on 16 vCPUs (AMD EPYC)."]}}